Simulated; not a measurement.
{"film": "amorphous In–Ga–Zn oxide (In:Ga:Zn = 1:3:6)", "defect": "an oxygen vacancy", "series": "Oxygen vacancies in amorphous In–Ga–Zn oxide (In:Ga:Zn = 1:3:6), from site to site", "method": "Plane-wave PAW DFT in our DFT code, at the one k-point (¼, ¼, ¼) and at the film's own fixed lattice. r²SCAN found the structures, with the middle of a smooth cutoff at 330 eV in the searches and then at 540 eV. HSE06, DD-PBE0 and HISS are single points at those structures, at 510 eV. DD-PBE0 has 1/ε∞ = 0.288 of exact exchange, by the film's calculated ε∞, and HISS is a double range-separated hybrid. An even number of electrons was relaxed without spin, and then tested for a lower magnetic state in r²SCAN, but in the hybrids only at saddles with a narrow gap. \"HSE06, relaxed\" is no single point, but has each structure converged again in HSE06. At each charge DFT relaxed starting structures about the site, and for a full shell that stayed there a learned potential proposed more. The lowest form at the site was taken, which needn't be the lowest in the cell. Where hops were searched, it then settled, step by step, into any lower minimum that it reaches with its electrons kept, either over less than 0.2 eV or, if that minimum is no hop away, by a way no higher than its lowest hop. Values are for the settled form unless they say otherwise. A vacancy lies at that O site of the perfect film which is left over when all O are matched to those by the least movement, so it can move while trapped electrons stay on some of the same metals. An ionised one often settles at another site, and its main level then includes that move. Annealing, which wasn't done, would let an ionised one find lower sites and the glass close up further about it, and so raise its levels. A hop moves an O or H by over 1.5 Å to another site, or changes what an H is bonded to. It keeps any trapped electrons at every minimum and saddle on its way, and in r²SCAN has a barrier back of at least 0.15 eV. Its barrier is r²SCAN's highest saddle over the start, with no zero-point energy or correction for images. Where it has several, those within 0.1 eV of that one were tested too, and some lower ones, as where its prefactor is large. Its rate adds the waiting time over any of them that lengthens the wait by a quarter or more in some method. An untested one may still be the slowest. A rate is along that one way, and counts no time in any minimum but the start. A hop's end may fall further. A single hop may be undone, so these aren't the activation energies of diffusion. Climbing-image nudged elastic bands (NEBs) ran towards the likeliest neighbouring minima. A saddle was sought at each hump, and any that converged was relaxed down both sides, until saddles, or NEBs with no hump, joined the two ends, or a few rounds had run. The lowest hops found are given, with each sort of end in turn. Rates are from harmonic transition-state theory with quantum modes and no thermal expansion, times Skodje and Truhlar's tunnelling factor for a parabolic barrier. A prefactor is one saddle's rate divided by exp(−barrier/kT), so it includes the zero-point energy, which the barrier leaves out. Every method's rate has r²SCAN's prefactor, in which any other mode within 15 cm⁻¹ of zero counts as 15. The modes are the whole cell's, at the lower cutoff. Structures and charges are r²SCAN's. In, Ga and Zn count as bonded to O within 2.65, 2.35 and 2.5 Å, and to H within 2.45, 2.2 and 2.25. A bond to O is broken or made if it passes that by 0.15 Å on both sides. Coordinates are in Å from the O, the vacant site, the H or the middle of two H.", "film's_making": "The film is modelled by 8 cubic, periodic and stoichiometric cells of 154 atoms, with no surface and no hydrogen of their own. A learned potential cooled each from a melt, at 10 K/ps from 1,900 to 700 K, at no pressure. r²SCAN relaxed the cells to zero pressure, though a cube keeps a shear stress of about 1 GPa, and aged them: it put a vacancy (neutral, and +2) or a proton at each O, or a hydride beside each metal atom, relaxed, undid that and relaxed again, and kept any form that was over 0.04 eV lower with no O–O or metal–metal bond. A wider search can still find lower ones. A sputtered or ALD film isn't made so, and its structure may differ.", "known_errors": "At 34 sites r²SCAN's search was repeated with twice the effort and another seed. Of their 50 lowest barriers, 37 stayed within 0.05 eV. The rest moved by a median of 24%, and three several-fold, mostly as the defect began in another form. At the full cutoff and with opposite finite differences, 12 hops' r²SCAN prefactors moved by 0.08 of a decade (root mean square; 20%), but the harmonic approximation itself wasn't tested. Converged again in cells eight times as large, in r²SCAN at the lower cutoff, 61 barriers moved by 0.10 eV (root mean square; 12% of their mean), and most where the defect rearranges the film widely. Nine more had saddles whose filled level lay over r²SCAN's conduction edge or within 0.3 eV of it, and at least four of those ionised. Even with their electrons kept at the defect, the nine fell by 25% on average (17% in HSE06 at those structures), and two by over 75%. At the same structures, 31 r²SCAN barriers differed in VASP by 0.05 eV (root mean square; 6%). Against the RPA at the same structures, 36 barriers of defects with H were on average 12% lower in r²SCAN, and 7 to 8% in HSE06 and DD-PBE0, while HISS's scattered by 12%. For 24 of bare vacancies, the root mean square difference was 5% in HSE06 and DD-PBE0, 10% in r²SCAN and 14% in HISS. ", "lab_check": "We found no measured barrier or rate that is known to be this defect's, so these values are unchecked. Models of films' anneals and transistors' drift that were built on like calculations have missed their tests against measurements.", "cell": {"atoms": "In7 Ga21 Zn42 O84", "side_Å": 12.59, "film's_density_g/cm³": 5.44}, "site": "cell 7, site 151 (InGaZn2), an O that was chosen at random, apart from its cell's others", "charges": [{"charge": "+2", "start": {"vacant_O_site_in_the_perfect_film,_which_isn't_the_chosen_one": {"its_metals_(and_how_many_O_each_has)": "Zn at 1.95 Å (4 O), In at 2.11 Å (6 O), In at 2.13 Å (5 O)", "Bader_charge_e": -1.28, "electron's_potential_energy_over_the_mean_at_O_eV": 0.98}}, "search": "27 relaxations at neighbouring places, 75 NEBs and 74 saddles, after pooling with another search in this cell", "hops": [{"hop": "the vacancy moves", "saddles_on_the_way": 1, "film's_change": {"furthest_move": "O by 2.52 Å", "move_over_0.5_Å": "4 O, 4 Zn and 1 In", "bonds_broken": "1 Ga–O and 6 Zn–O", "bonds_made": "1 In–O and 4 Zn–O"}, "saddle": {"its_unstable_mode_moves_most": "O", "moving_O's_metals": "Zn at 1.82 Å (4 O), Zn at 1.83 Å (3 O), Zn at 1.86 Å (4 O)", "atoms_within_3.5_Å_of_the_moving_O_xyz": "O 0.00 0.00 0.00; Zn -1.68 0.67 -0.20; Zn 0.79 -0.60 -1.54; Zn 1.19 -0.35 1.39; O 2.41 -0.87 -0.40; O -1.92 -0.27 -2.15; O -1.29 2.43 -1.07; O 0.40 -1.13 2.91; O 2.61 1.07 1.50; Zn 0.03 3.26 -0.05; O -3.17 0.62 0.92; Ga 3.43 0.61 -0.12", "imaginary_wavenumber_cm⁻¹": 96}, "end": {"metals_about_the_emptied_site": "GaZn3"}, "end_over_the_start_eV": {"r²SCAN": -0.57, "HSE06": -0.55, "DD-PBE0": -0.55, "HISS": -0.57, "HSE06, relaxed": -0.55}, "barrier_eV": {"r²SCAN": 0.33, "HSE06": 0.35, "DD-PBE0": 0.34, "HISS": 0.29, "HSE06, relaxed": 0.35}, "barrier's_range_across_methods": {"eV": 0.06, "percent_of_their_mean": 17}, "zero-point_change_eV": 0.01, "rates": {"100 °C": {"prefactor_THz": 11.0, "log10_of_the_rate_per_second": {"r²SCAN": 8.6, "HSE06": 8.4, "DD-PBE0": 8.5, "HISS": 9.1, "HSE06, relaxed": 8.3}, "range_in_decades": 0.8}, "250 °C": {"prefactor_THz": 12.0, "log10_of_the_rate_per_second": {"r²SCAN": 9.9, "HSE06": 9.8, "DD-PBE0": 9.8, "HISS": 10.3, "HSE06, relaxed": 9.8}, "range_in_decades": 0.5}, "400 °C": {"prefactor_THz": 13.0, "log10_of_the_rate_per_second": {"r²SCAN": 10.6, "HSE06": 10.5, "DD-PBE0": 10.6, "HISS": 10.9, "HSE06, relaxed": 10.5}, "range_in_decades": 0.4}}}, {"hop": "the vacancy moves", "saddles_on_the_way": 2, "at_the_highest": "a rearrangement on the way", "film's_change": {"furthest_move": "O by 2.75 Å", "move_over_0.5_Å": "5 O and 5 Zn", "bonds_broken": "1 In–O and 6 Zn–O", "bonds_made": "1 In–O and 3 Zn–O"}, "saddle": {"its_unstable_mode_moves_most": "O", "moving_O's_metals": "Zn at 1.96 Å (4 O), Zn at 2.06 Å (4 O), In at 2.11 Å (5 O)", "atoms_within_3.5_Å_of_the_moving_O_xyz": "O 0.00 0.00 0.00; Zn 1.77 0.80 -0.26; Zn -0.45 1.96 0.43; In -1.12 -0.88 -1.55; O -0.71 1.72 -2.23; O 1.27 2.41 1.11; In 1.51 -2.55 0.03; O 2.19 0.62 -2.11; Zn -2.85 1.21 -0.24; O -2.05 1.86 1.56; O 0.10 -2.75 -1.61; O -2.26 -2.22 -0.41; O 3.26 0.63 0.99", "imaginary_wavenumber_cm⁻¹": 29}, "end": {"metals_about_the_emptied_site": "InZn3"}, "end_over_the_start_eV": {"r²SCAN": 0.44, "HSE06": 0.54, "DD-PBE0": 0.58, "HISS": 0.7, "HSE06, relaxed": 0.52}, "barrier_eV": {"r²SCAN": 0.64, "HSE06": 0.76, "DD-PBE0": 0.8, "HISS": 0.92, "HSE06, relaxed": 0.76}, "barrier's_range_across_methods": {"eV": 0.28, "percent_of_their_mean": 36}, "zero-point_change_eV": -0.02, "rates": {"100 °C": {"prefactor_THz": 5.9, "log10_of_the_rate_per_second": {"r²SCAN": 4.1, "HSE06": 2.5, "DD-PBE0": 2.0, "HISS": 0.4, "HSE06, relaxed": 2.5}, "range_in_decades": 3.8}, "250 °C": {"prefactor_THz": 5.5, "log10_of_the_rate_per_second": {"r²SCAN": 6.6, "HSE06": 5.4, "DD-PBE0": 5.1, "HISS": 3.9, "HSE06, relaxed": 5.4}, "range_in_decades": 2.7}, "400 °C": {"prefactor_THz": 5.3, "log10_of_the_rate_per_second": {"r²SCAN": 7.9, "HSE06": 7.1, "DD-PBE0": 6.8, "HISS": 5.9, "HSE06, relaxed": 7.1}, "range_in_decades": 2.1}}}, {"hop": "the vacancy moves", "saddles_on_the_way": 2, "at_the_highest": "a rearrangement on the way", "film's_change": {"furthest_move": "O by 1.82 Å", "move_over_0.5_Å": "3 O and 3 Zn", "bonds_broken": "5 Zn–O", "bonds_made": "1 In–O and 2 Zn–O"}, "saddle": {"its_unstable_mode_moves_most": "O", "moving_O's_metals": "Zn at 1.83 Å (4 O), Zn at 1.90 Å (4 O), In at 2.16 Å (5 O)", "atoms_within_3.5_Å_of_the_moving_O_xyz": "O 0.00 0.00 0.00; Zn -0.30 0.73 1.66; Zn -0.03 1.08 -1.56; In 1.43 -1.59 0.29; Zn -2.63 -0.50 -0.52; O 1.84 -1.45 -1.79; O -1.56 -0.61 2.53; O 0.15 -2.85 1.33; O -1.50 2.27 1.87; O -1.01 0.38 -3.14; Ga -1.50 -2.35 1.81; O 1.50 1.42 -2.69; O -1.12 2.81 -1.64; O 2.68 -1.04 1.90; O -3.25 1.17 0.11", "imaginary_wavenumber_cm⁻¹": 68}, "end": {"metals_about_the_emptied_site": "Zn3"}, "end_over_the_start_eV": {"r²SCAN": 0.55, "HSE06": 0.52, "DD-PBE0": 0.5, "HISS": 0.41, "HSE06, relaxed": 0.52}, "barrier_eV": {"r²SCAN": 0.77, "HSE06": 0.77, "DD-PBE0": 0.75, "HISS": 0.66, "HSE06, relaxed": 0.77}, "barrier's_range_across_methods": {"eV": 0.11, "percent_of_their_mean": 15}, "zero-point_change_eV": 0.06, "other_saddles_that_slow_it": [{"over_r²SCAN's_highest_eV": {"r²SCAN": -0.02, "HSE06": 0.02, "DD-PBE0": 0.04, "HISS": 0.11}, "imaginary_wavenumber_cm⁻¹": 110, "zero-point_change_eV": 0.03, "prefactor_THz": {"100 °C": 1.5, "250 °C": 1.8, "400 °C": 2.0}}], "rates": {"100 °C": {"prefactor_THz": 0.45, "log10_of_the_rate_per_second": {"r²SCAN": 1.1, "HSE06": 1.0, "DD-PBE0": 1.2, "HISS": 1.7, "HSE06, relaxed": 1.0}, "range_in_decades": 0.7}, "250 °C": {"prefactor_THz": 0.62, "log10_of_the_rate_per_second": {"r²SCAN": 4.2, "HSE06": 4.2, "DD-PBE0": 4.3, "HISS": 4.7, "HSE06, relaxed": 4.2}, "range_in_decades": 0.6}, "400 °C": {"prefactor_THz": 0.72, "log10_of_the_rate_per_second": {"r²SCAN": 6.0, "HSE06": 5.9, "DD-PBE0": 6.0, "HISS": 6.4, "HSE06, relaxed": 5.9}, "range_in_decades": 0.5}}, "notes": ["Its rates count the other saddle given too, while the barrier and the prefactor beside them are those of r²SCAN's highest alone. A height over it is from single points at both saddles, as the search left them, with spin tested only at a narrow gap. Relaxed HSE06 takes HSE06's."]}]}, {"charge": "0", "start": {"vacant_O_site_in_the_perfect_film": {"its_metals_(and_how_many_O_each_has)": "Ga at 1.86 Å (4 O), Zn at 1.94 Å (4 O), Zn at 2.08 Å (5 O), In at 2.18 Å (5 O)", "Bader_charge_e": -1.31, "electron's_potential_energy_over_the_mean_at_O_eV": -0.45}, "trapped_electrons": {"of_the_highest_filled_level": "In with 3 O has 18% (and gains 0.71 e), Ga with 3 O has 14% (and gains 0.53 e)", "closest_of_those_metals": "In–Ga at 2.63 Å, against 3.78 in the perfect film"}}, "search": "12 relaxations at neighbouring places, 34 NEBs and 28 saddles", "ionising": "It can give electrons to the conduction band. In r²SCAN the lowest such way found has its top 0.99 eV over the start. That is only an upper bound, and has no rate, since the band lies well over its true edge at this k-point. That way is lower than any hop that was found at this charge, so in r²SCAN it would probably ionise first.", "hops": [{"hop": "the vacancy moves", "saddles_on_the_way": 5, "at_the_highest": "a rearrangement on the way", "film's_change": {"furthest_move": "O by 2.59 Å", "move_over_0.5_Å": "9 O, 1 In and 8 Zn", "bonds_broken": "1 Ga–O and 7 Zn–O", "bonds_made": "2 In–O, 1 Ga–O and 8 Zn–O"}, "saddle": {"its_unstable_mode_moves_most": "Zn", "moving_O's_metals": "Zn at 1.91 Å (3 O), Zn at 1.94 Å (4 O), Zn at 2.00 Å (4 O)", "atoms_within_3.5_Å_of_the_moving_O_xyz": "O 0.00 0.00 0.00; Zn -1.59 0.09 -1.04; Zn 0.23 -1.89 0.37; Zn -0.26 1.14 1.62; Ga 0.74 0.74 -2.47; O 1.13 2.13 -1.32; Ga 2.18 1.73 0.14; O -0.86 -0.31 2.67; O -2.46 -1.50 -0.21; O 3.05 0.07 0.26; Zn -1.93 -1.61 1.78; O 1.44 2.04 1.80; O 0.12 -2.77 -1.36; O 1.66 -2.19 1.71; O -1.07 3.09 0.32", "imaginary_wavenumber_cm⁻¹": 50}, "end": {"trapped_electrons": {"of_the_highest_filled_level": "In with 4 O has 14% (and gains 0.56 e), Zn with 3 O has 11% (and gains 0.32 e), Zn with 4 O has 8% (and gains 0.20 e)", "closest_of_those_metals": "In–Zn at 2.73 Å, against 3.16 in the perfect film"}, "metals_about_the_emptied_site": "GaZn3"}, "end_over_the_start_eV": {"r²SCAN": 0.97, "HSE06": 1.08, "DD-PBE0": 1.14, "HISS": 1.29, "HSE06, relaxed": 1.08}, "barrier_eV": {"r²SCAN": 1.42, "HSE06": 1.51, "DD-PBE0": 1.58, "HISS": 1.76, "HSE06, relaxed": 1.51}, "barrier's_range_across_methods": {"eV": 0.34, "percent_of_their_mean": 22}, "zero-point_change_eV": -0.1, "other_saddles_that_slow_it": [{"over_r²SCAN's_highest_eV": {"r²SCAN": -0.12, "HSE06": -0.1, "DD-PBE0": -0.12, "HISS": -0.18}, "imaginary_wavenumber_cm⁻¹": 118, "zero-point_change_eV": -0.06, "prefactor_THz": {"100 °C": 210.0, "250 °C": 170.0, "400 °C": 160.0}}], "rates": {"100 °C": {"prefactor_THz": 3700.0, "log10_of_the_rate_per_second": {"r²SCAN": -3.8, "HSE06": -5.1, "DD-PBE0": -5.9, "HISS": -8.2, "HSE06, relaxed": -5.1}, "range_in_decades": 4.4}, "250 °C": {"prefactor_THz": 2600.0, "log10_of_the_rate_per_second": {"r²SCAN": 1.4, "HSE06": 0.4, "DD-PBE0": -0.1, "HISS": -1.6, "HSE06, relaxed": 0.5}, "range_in_decades": 3.0}, "400 °C": {"prefactor_THz": 2300.0, "log10_of_the_rate_per_second": {"r²SCAN": 4.3, "HSE06": 3.5, "DD-PBE0": 3.1, "HISS": 2.0, "HSE06, relaxed": 3.5}, "range_in_decades": 2.3}}, "notes": ["At the end, in r²SCAN, the highest filled level lies over the conduction edge or within 0.3 eV of it, so in a larger cell the band may take its electrons.", "Its prefactor is unusually large, as the modes are much softer at the saddle. The harmonic rate may be too high.", "Its rates count the other saddle given too, while the barrier and the prefactor beside them are those of r²SCAN's highest alone. A height over it is from single points at both saddles, as the search left them, with spin tested only at a narrow gap. Relaxed HSE06 takes HSE06's."]}]}], "note_on_the_runs": "A run of rough relaxations has up to four, with the time of all and the steps of the longest.", "run_times": ["rough r²SCAN relaxations of a search, in our DFT code, 9 runs (153 atoms): 204 to 334 s each on 8 vCPUs (AMD EPYC).", "rough r²SCAN bands, with their saddles and descents, in our DFT code, 109 runs (153 atoms): 106 to 1,748 s each on 8 vCPUs (AMD EPYC, AMD EPYC 9755, Intel Xeon).", "a rough r²SCAN saddle and its descents, in our DFT code, 2 runs (153 atoms): 235 to 496 s each on 4 vCPUs (AMD EPYC, AMD EPYC 9755).", "rough r²SCAN relaxations of a search, in our DFT code, 3 runs (153 atoms): 745 to 960 s each on 4 vCPUs (Intel Xeon).", "r²SCAN saddle search and single point, in our DFT code, 5 runs (153 atoms): 237 to 304 s each on 8 vCPUs (AMD EPYC, AMD EPYC 9755).", "single points in HSE06, DD-PBE0, HISS, with the search for lower states, in our DFT code, 6 runs (153 atoms): 35 to 42 s each on one H100.", "HSE06 saddle search and single point, in our DFT code, 3 runs (153 atoms): 28 to 30 s each on one H100.", "r²SCAN relaxation and single point, in our DFT code, 4 runs (153 atoms): 182 to 300 s each on 8 vCPUs (AMD EPYC, AMD EPYC 9755).", "HSE06 relaxation and single point, in our DFT code, 3 runs (153 atoms): 20 to 22 s each on one H100.", "the whole cell's rough r²SCAN force constants, by finite differences, in our DFT code, 6 runs (153 atoms): 133 to 158 s each on one H100.", "single points in HSE06, DD-PBE0, HISS, with the search for lower states, in our DFT code, 2 runs (153 atoms): 35 to 46 s each on one H200.", "HSE06 saddle search and single point, in our DFT code (153 atoms): 25 s on one H200.", "HSE06 relaxation and single point, in our DFT code (153 atoms): 23 s on one H200.", "the whole cell's rough r²SCAN force constants, by finite differences, in our DFT code, 2 runs (153 atoms): 130 to 134 s each on one H200.", "single points in r²SCAN, HSE06, DD-PBE0, HISS, with the search for lower states, in our DFT code, 4 runs (153 atoms): 38 to 42 s each on one H100."]}